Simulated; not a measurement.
{"film": "amorphous In–Ga oxide (In:Ga = 1:5)", "defect": "an added N₂ molecule", "series": "N₂ molecules in amorphous In–Ga oxide (In:Ga = 1:5), from site to site", "method": "Plane-wave PAW DFT in our DFT code, at the one k-point (¼, ¼, ¼) and at the film's own fixed lattice. r²SCAN found the structures, with the middle of a smooth cutoff at 330 eV in the searches and then at 540 eV. HSE06, DD-PBE0 and HISS are single points at those structures, at 510 eV. DD-PBE0 has 1/ε∞ = 0.298 of exact exchange, by the film's calculated ε∞, and HISS is a double range-separated hybrid. An even number of electrons was relaxed without spin, and then tested for a lower magnetic state in r²SCAN, but not in the hybrids. \"HSE06, relaxed\" is no single point, but has each structure converged again in HSE06. At each charge DFT relaxed starting structures about the site. Where a first round of those gave a form of the wanted sort, with an even number of electrons, a learned potential proposed more. The lowest form of that sort was taken, which needn't be the lowest in the cell. Where hops were searched, it then settled, step by step, into any lower minimum that it reaches with its charge kept, either over less than 0.2 eV or, if that minimum is no hop away, by a way no higher than its lowest hop. The film wasn't annealed about it. Only whole, neutral N₂ was searched. The first starts lay within about 3.5 Å of the chosen O, and were followed wherever they relaxed to. No dispersion correction was added, which would lower a molecule's energy in the film. Its turning and rattling are treated as harmonic vibrations, which is crude in a wide void. A formation energy counts from the free molecule at rest. The edges are from a 2×2×2 mesh through Γ. Electrons that spread over more than a quarter of the atoms are the band's, and give no value. Atoms' charges and spins, lengths and harmonic wavenumbers are r²SCAN's, the last with all but the defect's own atoms held. A free energy adds the ideal gases, those atoms' modes and an O₂'s spin states, less the chosen O's three modes for each O of the film that those atoms include or replace, and no other change in the film's vibrations or edges. To see whether the glass itself had relaxed, each of r²SCAN's forms was undone and relaxed, which can miss a gain. A form one hop away wasn't, and may include one. It's the end of a hop that was recorded, and others may end lower. In, Ga and Zn count as bonded to O, F or N within 2.65, 2.35 and 2.5 Å, and to Cl within 0.35 more. Two anions are bonded within 2.1 Å, or 2.3 with Cl. A metal's count of O leaves out an added O₂. Its bond to O is broken or made if it passes that length by 0.15 Å on both sides. Coordinates are in Å from the middle of the defect's anions, or from the O that has most of a lone hole, as are a form's distances to the chosen site and to other forms. The film's change leaves out any atom that is added or taken out, with its bonds.", "film's_making": "The film is modelled by 8 cubic, periodic and stoichiometric cells of 180 atoms, with no surface and no hydrogen of their own. A learned potential cooled each from a melt, at 10 K/ps from 1,900 to 700 K, at no pressure. r²SCAN relaxed the cells to zero pressure, though a cube keeps a shear stress of about 1 GPa, and aged them: it put a vacancy (neutral, and +2) or a proton at each O, or a hydride beside each metal atom, relaxed, undid that and relaxed again, and kept any form that was over 0.04 eV lower with no O–O or metal–metal bond. A wider search can still find lower ones. A sputtered or ALD film isn't made so, and its structure may differ.", "known_errors": "At 30 sites of ten such defects in three compositions, r²SCAN's search was repeated with up to twice the starts and other random shakes. Of their 55 forms, 51 kept their energy within 0.05 eV. The other four differed by 0.3 to 0.5 eV (20 to 35% of r²SCAN's mean gap), two each way, so a search can miss a lower form. In cells four times as large, relaxed again in r²SCAN at the lower cutoff and with no new search, 55 formation energies moved by 0.13 eV, and 39 levels by 0.12 (root mean squares; both about 9% of that gap). Those of charged added O, of two holes and of two trapped electrons moved by up to 0.5. At the same structures, 16 r²SCAN levels differed in VASP by 0.04 eV, and 47 formation energies by 0.08 (root mean squares; 3 and 6% of that gap).", "lab_check": "No energy or level of this defect in an amorphous film was compared with a measurement, so those and their trends with composition are unchecked.", "cell": {"atoms": "In12 Ga60 O108", "side_Å": 12.94, "film's_density_g/cm³": 5.5}, "site": "cell 7, site 156, an O that was chosen beside its cell's widest void", "cell's_gap_eV": {"r²SCAN": 2.04, "HSE06": 3.14, "DD-PBE0": 4.32, "HISS": 4.13, "HSE06, relaxed": 3.17}, "charges": [{"charge": "0", "starting_structures": "27", "it_is": "an N₂ molecule", "bonds": ["N–N at 1.093 Å"], "its_anions": [{"atom": "N", "its_metals_(and_how_many_O_each_has)": "none", "Bader_charge_e": -0.04}, {"atom": "N", "its_metals_(and_how_many_O_each_has)": "none", "Bader_charge_e": -0.05}], "from_the_chosen_site_Å": 2.78, "film's_change": {"furthest_move": "O by 0.24 Å"}, "atoms_within_3.5_Å_xyz": "N 0.14 0.25 0.47; N -0.14 -0.25 -0.47; O -2.64 0.08 -0.73; Ga -2.51 0.13 1.17; O 2.42 1.37 0.71; Ga 0.73 -1.56 -2.31; O 0.43 2.51 -1.38; O -1.59 1.48 1.92; O 1.78 0.03 -2.29; O 1.25 -1.45 2.19; O 1.49 -2.35 -0.85; Ga 1.93 0.24 2.26; O -2.12 -1.55 1.77; Ga 1.28 -2.82 0.90; Ga 3.09 0.53 -1.01; O -0.85 -0.93 -3.11; O -1.64 -2.76 -1.36", "its_own_atoms'_wavenumbers_cm⁻¹": [2396, 338, 268, 206, 177, 152], "formation_energy_eV": {"r²SCAN": 1.1, "HSE06": 1.48, "DD-PBE0": 1.45, "HISS": 1.38, "HSE06, relaxed": 1.48}, "to_add_for_a_free_energy_eV": {"against": "1 bar of N₂", "100 °C": 0.63}}], "note_on_the_runs": "A run of rough relaxations has up to four, with the time of all and the steps of the longest.", "run_times": ["rough r²SCAN relaxations of a search, in our DFT code, 8 runs (180 to 182 atoms): 148 to 1,144 s each on 4 vCPUs (AMD EPYC, Intel Xeon).", "relaxations with a learned potential, and not DFT (182 atoms): 9 s on one shared H100.", "r²SCAN relaxation and single point, in our DFT code (182 atoms): 202 s on 8 vCPUs (AMD EPYC).", "single points in HSE06, DD-PBE0, HISS, with the search for lower states, in our DFT code (182 atoms): 43 s on one H100.", "HSE06 relaxation and single point, in our DFT code (182 atoms): 33 s on one H100.", "r²SCAN force constants by finite differences, in our DFT code, 2 runs (180 to 182 atoms): 350 to 485 s each on 8 vCPUs (AMD EPYC).", "the molecule N₂ in each method, with its modes, in our DFT code (2 atoms): 297 s on 8 vCPUs (AMD EPYC).", "rough r²SCAN relaxations of a search, in our DFT code (180 atoms): 9 s on one H200.", "r²SCAN relaxation and single point, in our DFT code (180 atoms): 15 s on one H200.", "single points in HSE06, DD-PBE0, HISS, with the search for lower states, in our DFT code (180 atoms): 36 s on one H200.", "HSE06 relaxation and single point, in our DFT code (180 atoms): 20 s on one H200.", "single points in r²SCAN, HSE06, DD-PBE0, HISS, with the search for lower states, in our DFT code (180 atoms): 120 s on one H200.", "single points in HSE06, with the search for lower states, in our DFT code (180 atoms): 35 s on one H200."]}